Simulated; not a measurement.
{"material": "amorphous Si₄₆Al₃₈Sc₁₆ oxynitride with 23% N", "family": "silicate, aluminate and oxynitride glasses", "design": {"Al": 38, "Mg": 0, "Sr": 0, "La": 0, "Y": 0, "Sc": 16, "Ta": 0, "Ti": 0, "nitrogen": 23}, "nominal_atomic_percent": {"Si": 18.03, "Al": 14.89, "Sc": 6.27, "O": 46.82, "N": 13.99}, "method": "One small cell of this glass, which a learned potential quenched from the melt. r²SCAN in the DFT code relaxed the atoms without spin, in a cell whose volume the potential had set, and HSE06 was run on the result. A gap lies between a cell's highest filled and lowest empty levels at Γ, so tail and defect states count. The formation energy is from the elements' crystals and O₂ and N₂ molecules, with no correction. The quench is many orders of magnitude faster than any real melt's, and the glass has no hydrogen or pores, so a deposited film may be denser or lighter. This composition may crystallise, unmix or lose nitrogen when it is really melted.", "check_against_measurements": "None of these values has been checked against measurements.", "atoms_in_the_cell": {"Al": 12, "N": 11, "O": 39, "Sc": 5, "Si": 15}, "shows_crystalline_order": false, "formation_energy_ev_per_atom": -2.663, "r2scan_gap_ev": 3.416, "hse06_gap_ev": 4.626, "relaxation": {"converged": true, "steps": 8, "energy_change_ev": -0.111, "largest_force_left_ev_per_angstrom": 0.012}, "structure_from_the_learned_potential": {"cubic_cell_side_angstrom": 10.028, "positions_angstrom": {"Al": [[1.361, 0.799, 9.47], [3.701, 8.307, 8.112], [4.54, 0.652, 0.024], [6.45, 7.0, 3.635], [3.597, 3.172, 9.094], [0.622, 3.706, 0.456], [5.002, 0.383, 5.723], [6.368, 2.821, 4.064], [8.747, 5.574, 9.225], [1.698, 6.779, 5.951], [2.371, 0.689, 6.465], [9.924, 0.814, 4.722]], "N": [[7.28, 3.336, 0.79], [5.057, 5.424, 0.595], [7.328, 6.709, 5.189], [5.349, 3.815, 2.901], [6.546, 8.755, 2.971], [2.403, 4.253, 10.017], [2.447, 6.833, 0.375], [6.955, 4.992, 8.676], [1.575, 0.049, 4.873], [9.069, 7.698, 2.549], [9.475, 5.297, 3.763]], "O": [[9.038, 0.625, 6.283], [3.583, 9.054, 9.791], [2.521, 7.483, 4.646], [4.905, 6.972, 8.223], [7.995, 2.924, 3.345], [0.195, 1.97, 0.064], [4.205, 9.487, 4.203], [8.75, 4.934, 6.327], [5.931, 9.895, 9.344], [7.026, 7.447, 9.747], [0.16, 3.213, 2.182], [3.933, 1.77, 5.819], [8.262, 9.53, 8.39], [3.814, 9.596, 6.899], [7.187, 5.765, 2.274], [5.254, 2.528, 9.357], [3.01, 1.524, 9.51], [4.81, 0.615, 1.753], [0.034, 2.675, 4.826], [9.409, 5.393, 0.903], [8.014, 9.771, 0.949], [6.285, 3.525, 5.628], [4.914, 6.254, 3.98], [3.044, 5.14, 2.491], [8.966, 0.379, 3.206], [1.516, 5.197, 6.698], [5.927, 1.11, 4.13], [2.545, 8.846, 2.374], [9.973, 4.297, 8.819], [1.936, 2.537, 6.722], [1.232, 0.234, 7.797], [1.077, 9.3, 0.253], [9.997, 7.284, 5.802], [3.399, 4.21, 4.896], [6.437, 0.322, 6.645], [7.683, 2.197, 8.19], [9.685, 6.938, 8.596], [3.971, 3.93, 7.532], [2.122, 7.596, 7.528]], "Sc": [[0.234, 3.682, 6.818], [6.611, 5.187, 6.446], [8.664, 1.847, 1.502], [1.492, 5.936, 8.726], [0.037, 8.624, 7.542]], "Si": [[2.565, 8.964, 4.015], [8.901, 6.17, 5.206], [7.782, 0.764, 7.321], [4.193, 4.863, 3.611], [8.198, 9.06, 2.521], [6.768, 3.205, 9.2], [6.227, 4.475, 1.619], [3.365, 3.253, 6.202], [7.251, 9.092, 9.657], [2.354, 8.455, 0.797], [8.899, 6.112, 2.31], [5.38, 9.982, 3.083], [9.474, 3.597, 3.61], [5.867, 6.26, 9.33], [3.265, 5.459, 0.916]]}}, "structure_relaxed_by_dft": {"cubic_cell_side_angstrom": 10.028, "positions_angstrom": {"Al": [[1.361, 0.789, 9.469], [3.7, 8.292, 8.118], [4.523, 0.627, 0.029], [6.447, 7.006, 3.679], [3.594, 3.183, 9.1], [0.633, 3.702, 0.457], [4.985, 0.384, 5.725], [6.377, 2.821, 4.051], [8.751, 5.566, 9.216], [1.717, 6.76, 5.941], [2.349, 0.679, 6.456], [9.913, 0.82, 4.7]], "N": [[7.285, 3.347, 0.766], [5.072, 5.439, 0.599], [7.38, 6.758, 5.193], [5.342, 3.793, 2.886], [6.534, 8.739, 2.973], [2.423, 4.257, 0.028], [2.439, 6.837, 0.384], [6.963, 5.006, 8.65], [1.553, 0.034, 4.867], [9.098, 7.711, 2.529], [9.467, 5.295, 3.759]], "O": [[9.024, 0.674, 6.275], [3.584, 9.049, 9.792], [2.536, 7.478, 4.644], [4.903, 6.957, 8.22], [7.999, 2.908, 3.306], [0.196, 1.971, 0.05], [4.202, 9.483, 4.212], [8.756, 4.948, 6.323], [5.938, 9.924, 9.338], [7.008, 7.47, 9.744], [0.157, 3.195, 2.169], [3.899, 1.748, 5.837], [8.259, 9.527, 8.375], [3.806, 9.572, 6.897], [7.187, 5.765, 2.297], [5.258, 2.579, 9.328], [3.014, 1.524, 9.5], [4.82, 0.617, 1.75], [0.025, 2.684, 4.803], [9.413, 5.402, 0.901], [8.004, 9.773, 0.949], [6.314, 3.558, 5.6], [4.994, 6.147, 4.168], [3.095, 5.24, 2.529], [8.934, 0.374, 3.205], [1.498, 5.181, 6.678], [5.924, 1.107, 4.134], [2.564, 8.836, 2.378], [10.008, 4.311, 8.816], [1.89, 2.514, 6.734], [1.237, 0.181, 7.808], [1.088, 9.316, 0.286], [0.002, 7.285, 5.807], [3.382, 4.15, 4.882], [6.425, 0.348, 6.643], [7.678, 2.201, 8.195], [9.695, 6.94, 8.619], [3.919, 3.926, 7.521], [2.13, 7.558, 7.536]], "Sc": [[0.2, 3.69, 6.809], [6.572, 5.257, 6.361], [8.651, 1.854, 1.491], [1.51, 5.922, 8.738], [0.037, 8.581, 7.537]], "Si": [[2.557, 8.958, 4.013], [8.926, 6.177, 5.211], [7.772, 0.774, 7.317], [4.209, 4.834, 3.641], [8.187, 9.051, 2.519], [6.766, 3.233, 9.175], [6.232, 4.475, 1.627], [3.317, 3.227, 6.206], [7.245, 9.107, 9.654], [2.354, 8.456, 0.806], [8.905, 6.121, 2.308], [5.377, 9.979, 3.083], [9.468, 3.603, 3.589], [5.876, 6.258, 9.323], [3.277, 5.481, 0.935]]}}, "run_times": ["a learned potential's quench at 7 K/ps in LAMMPS, 4 melts to a run, 4 runs (398 atoms): 4,153 to 4,615 s each on 4 vCPUs (AMD EPYC).", "a learned potential's quench of 6 small cells in LAMMPS (79 atoms): 284 s on 4 vCPUs (AMD EPYC).", "r²SCAN relaxation, 6 runs (79 to 82 atoms): 27 to 58 s each on 16 vCPUs (AMD EPYC).", "r²SCAN single point, 6 runs (79 to 82 atoms): 8 to 13 s each on 16 vCPUs (AMD EPYC, Intel Xeon).", "HSE06 single point, 6 runs (79 to 82 atoms): 11 to 23 s each on 16 vCPUs (AMD EPYC)."]}